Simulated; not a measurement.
{"series": "A film of polar (Pca2₁) ZrO₂ (001), 8 cation planes thick, at the polar bulk's lattice, between Si-ended WSi₂(001) electrodes, polarised upwards, with one O moved from the film's outermost layer into the electrode", "what_changes": "the defect's depth, from the bottom", "about": "These values are gathered from the members' own records, and the series may have further members that aren't given here. A pair of members is compared in the methods that have both. The methods disagree on it if two put it in opposite orders, each by more than any stated margin, and it's otherwise too close to tell if one is within that margin. Signs are counted likewise. A percentage is null where the mean size is within the margin. Agreement between methods doesn't show that they're right.", "quantities": [{"quantity": "the energy to make the defect, in eV", "methods_and_checks": ["Each is a shorted, periodic stack at 0 K, relaxed in r²SCAN+rVV10 in VASP from one domain, with interfaces that the learned potential PET-MAD proposed. The other methods are single points on that structure. The electrodes are strained onto the film, by amounts and in cells that can differ between members. An alloy is one ordered arrangement. A stack with an electrode of pure Fe, Co or Ni has collinear spin, and any other has no spin, even if it's magnetic. A defect can trade electrons with the electrodes, and a charged one is then a sheet of charge, which can cost more than a dilute one would. Against measurements of which electrode takes more oxygen from Hf₀.₅Zr₀.₅O₂, three of four pairs are in the right order, which just misses our mark. TiN rightly comes before RuO₂, Mo and Pt, but W wrongly comes after Pt, by 0.3 eV (9%). Faces of nearly the same energy can have very different barriers, and the search can miss a lower one. Between HfO₂, Hf₀.₅Zr₀.₅O₂ and ZrO₂ on one electrode, beyond the usual shift between those films, 30% of the barriers differed by over 0.25 eV (14% of their mean), and the worst by 2.5 eV, which can reverse the change on switching. So such a difference may come from the face that was found, and not from the film or electrode."], "members": [{"member": "at the bottom face", "note": "There is one in 53 Å², and the emptied site is -1.8 Å above the bottom cation plane and the atom is -4.9 Å above the bottom cation plane. It has doubts on a distorted electrode.", "r²SCAN+rVV10": 3.78, "PBEsol": 3.4, "LDA": 3.29, "RPBE": 3.53}, {"member": "at the top face", "note": "There is one in 53 Å², and the emptied site is 17.7 Å above the bottom cation plane and the atom is 21.9 Å above the bottom cation plane. It has doubts on a distorted electrode.", "r²SCAN+rVV10": 4.2, "PBEsol": 3.67, "LDA": 3.51, "RPBE": 4.0}], "agreement": {"margin": 0.05, "all methods": {"on_each_member's_sign": {"agree": 2, "disagree": 0}, "on_each_pair's_order": {"agree": 1, "disagree": 0}}, "PBEsol against r²SCAN+rVV10": {"on_each_member's_sign": {"agree": 2, "disagree": 0}, "on_each_pair's_order": {"agree": 1, "disagree": 0}, "mean_difference": -0.455, "mean_absolute_difference_as_percent_of_the_mean_size": 11.4, "mean_absolute_difference_in_changes_between_members_as_percent_of_their_mean_size": 35.7}, "LDA against r²SCAN+rVV10": {"on_each_member's_sign": {"agree": 2, "disagree": 0}, "on_each_pair's_order": {"agree": 1, "disagree": 0}, "mean_difference": -0.59, "mean_absolute_difference_as_percent_of_the_mean_size": 14.8, "mean_absolute_difference_in_changes_between_members_as_percent_of_their_mean_size": 47.6}, "RPBE against r²SCAN+rVV10": {"on_each_member's_sign": {"agree": 2, "disagree": 0}, "on_each_pair's_order": {"agree": 1, "disagree": 0}, "mean_difference": -0.225, "mean_absolute_difference_as_percent_of_the_mean_size": 5.6, "mean_absolute_difference_in_changes_between_members_as_percent_of_their_mean_size": 11.9}}}]}